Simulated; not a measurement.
{"film": "amorphous Ga₂O₃", "defect": "one Cl in place of an O", "series": "Cl atoms in place of O in amorphous Ga₂O₃, from site to site", "method": "Plane-wave PAW DFT in our DFT code, at the one k-point (¼, ¼, ¼) and at the film's own fixed lattice. r²SCAN found the structures, with the middle of a smooth cutoff at 330 eV in the searches and then at 540 eV. HSE06, DD-PBE0 and HISS are single points at those structures, at 510 eV. DD-PBE0 has 1/ε∞ = 0.307 of exact exchange, by the film's calculated ε∞, and HISS is a double range-separated hybrid. An even number of electrons was relaxed without spin, and then tested for a lower magnetic state in r²SCAN, but not in the hybrids. \"HSE06, relaxed\" is no single point, but has each structure converged again in HSE06. At each charge DFT relaxed starting structures about the site. Where a first round of those gave a form of the wanted sort, with an even number of electrons, a learned potential proposed more. The lowest form of that sort was taken, which needn't be the lowest in the cell. Where hops were searched, it then settled, step by step, into any lower minimum that it reaches with its charge kept, either over less than 0.2 eV or, if that minimum is no hop away, by a way no higher than its lowest hop. The film wasn't annealed about it. At +1 it's the ion Cl⁻ at the chosen O's site, or within 2.5 Å of it. At −1, r²SCAN searched for a form that traps two further electrons on metals, of which one lies within 4.2 Å of that site or of the ion. Where there is none, or the level (+1/−1) lies over the conduction edge, it's a shallow donor as far as this search shows, and any such trap is at most metastable. Its starts had the ion at or beside its site, so that form and level are for an ion that has had no time to diffuse away. Parting into a neutral vacancy and a distant ion is often lower, and is estimated apart, where both were calculated. That adds the vacancy's formation energy to that of the added ion that is its cell's lowest in r²SCAN, with no interaction or barrier. Charge 0 wasn't searched, since all three traps of one electron that we tested gave it to the band in a larger cell. A hop moves the defect by over 1.5 Å, or changes which anions are bonded to each other. It keeps its charge all the way, and in r²SCAN has a barrier back of at least 0.15 eV. Ways on which the charge leaves for a band weren't aimed at, and don't count. A move of under 2.5 Å counts only if the ion both loses a metal and gains one. Changing places with an O was hardly searched. A hop may only cross the void that it's in, and leaving that can take several times as much, so the lowest doesn't show how mobile it is. Its hops were aimed at places between the film's atoms. Most leave its own site vacant, though an O may move in. Those by way of a second vacancy, which may be far lower, weren't searched. A hop's barrier is r²SCAN's highest saddle over the start, with no zero-point energy or correction for images. Where it has several, those within 0.1 eV of that one were tested too, and some lower ones, as where its prefactor is large. Its rate adds the waiting time over any of them that lengthens the wait by a quarter or more in some method. An untested one may still be the slowest. A rate is along that one way, and counts no time in any minimum but the start. A hop's end may fall further. A single hop may be undone, so these aren't the activation energies of diffusion. Climbing-image nudged elastic bands (NEBs) ran towards the likeliest neighbouring minima. A saddle was sought at each hump, and any that converged was relaxed down both sides, until saddles, or NEBs with no hump, joined the two ends, or a few rounds had run. The lowest hops found are given, with each sort of end in turn. Rates are from harmonic transition-state theory with quantum modes and no thermal expansion, times Skodje and Truhlar's tunnelling factor for a parabolic barrier. A prefactor is one saddle's rate divided by exp(−barrier/kT), so it includes the zero-point energy, which the barrier leaves out. Every method's rate has r²SCAN's prefactor, in which any other mode within 15 cm⁻¹ of zero counts as 15. The modes are the whole cell's, at the lower cutoff. Structures and charges are r²SCAN's. A way that was still unjoined after a few rounds of NEBs was dropped, unless those put it under every joined hop, in which case more were run. In, Ga and Zn count as bonded to O, F or N within 2.65, 2.35 and 2.5 Å, and to Cl within 0.35 more. Two anions are bonded within 2.1 Å, or 2.3 with Cl. A metal's count of O leaves out an added O₂. Its bond to O is broken or made if it passes that length by 0.15 Å on both sides.", "film's_making": "The film is modelled by 8 cubic, periodic and stoichiometric cells of 180 atoms, with no surface and no hydrogen of their own. A learned potential cooled each from a melt, at 10 K/ps from 1,900 to 700 K, at no pressure. r²SCAN relaxed the cells to zero pressure, though a cube keeps a shear stress of about 1 GPa, and aged them: it put a vacancy (neutral, and +2) or a proton at each O, or a hydride beside each metal atom, relaxed, undid that and relaxed again, and kept any form that was over 0.04 eV lower with no O–O or metal–metal bond. A wider search can still find lower ones. A sputtered or ALD film isn't made so, and its structure may differ.", "known_errors": "At 14 sites of seven such defects in two compositions, r²SCAN's search was repeated with about twice the starts and paths. Two, of F and Cl in an O's place, found lower starts and hadn't ended. Of the others' 14 lowest barriers, eight stayed within 0.05 eV, and six fell, by 3 to 23%, so a lower hop is often missed. Converged again in cells four times as large, in r²SCAN at the lower cutoff, 13 barriers moved by 0.06 eV (root mean square; 4% of their mean), and one of them by about 20%. Another, which moves 26 atoms, didn't converge there. At the same structures, 94 r²SCAN barriers, none of them O₂'s, differed in VASP by 0.05 eV (root mean square; 4% of their mean), and the oxide ion's by 9%. Against the RPA at the same structures, 131 barriers of F, Cl, N₂ and the oxide ion differed by 8% in r²SCAN, 4% in HSE06, 5% in DD-PBE0 and 14% in HISS (root mean squares, over their mean of 1.3 eV). These defects' prefactors weren't tested, and nor was the harmonic approximation.", "lab_check": "We know of no measured barrier or rate that is surely this defect's, so these values are unchecked.", "cell": {"atoms": "Ga72 O108", "side_Å": 12.8, "film's_density_g/cm³": 5.26}, "site": "cell 7, site 179 (Ga3), an O that was chosen at random, apart from its cell's others", "charges": [{"charge": "+1", "start": {"it_is": "a chloride ion", "its_anions": [{"atom": "Cl", "its_metals_(and_how_many_O_each_has)": "Ga at 2.30 Å (4 O), Ga at 2.35 Å (4 O)", "Bader_charge_e": -0.64}]}, "search": "36 relaxations at neighbouring places, 23 NEBs and 16 saddles, some of which may be the same", "hops": [{"hop": "Cl moves to another place", "its_move_Å": 2.04, "its_metals": {"kept": "Ga", "lost": "Ga", "gained": "Ga2"}, "from_its_site_at_the_start_and_the_end_Å": [1.2, 3.0], "an_O_ends_within_1_Å_of_where_it_was": false, "saddles_on_the_way": 1, "film's_change": {"furthest_move": "O by 2.62 Å", "move_over_0.5_Å": "5 O, 1 Cl and 2 Ga", "bonds_broken": "8 Ga–O", "bonds_made": "7 Ga–O"}, "saddle": {"its_unstable_mode_moves_most": "O", "its_anions": [{"atom": "Cl", "its_metals_(and_how_many_O_each_has)": "Ga at 2.20 Å (3 O), Ga at 2.64 Å (4 O)", "Bader_charge_e": -0.63}], "moving_O's_metals": "Ga at 1.81 Å (4 O), Ga at 1.85 Å (4 O), Ga at 2.35 Å (5 O)", "atoms_within_3.5_Å_of_the_moving_O_xyz": "O 0.00 0.00 0.00; Ga -1.21 1.35 -0.04; Ga 1.17 -0.92 1.09; Ga 1.57 1.72 -0.25; O 2.32 0.58 1.02; O 0.11 2.63 0.42; O -0.60 -0.62 -2.57; O -2.28 -0.87 1.50; Ga -1.11 -0.06 2.66; Ga 1.19 -0.23 -2.63; O 1.33 1.54 -2.12; O 1.05 -2.73 0.57; O 0.49 -1.15 2.80; O 2.34 -1.29 -1.62; O -2.24 1.61 1.57; O -2.06 1.86 -1.58; O 0.15 1.31 3.09; Ga -2.53 -2.26 0.29", "imaginary_wavenumber_cm⁻¹": 75}, "end": {"it_is": "a chloride ion", "its_anions": [{"atom": "Cl", "its_metals_(and_how_many_O_each_has)": "Ga at 2.37 Å (4 O), Ga at 2.38 Å (4 O), Ga at 2.44 Å (4 O)", "Bader_charge_e": -0.65}]}, "end_over_the_start_eV": {"r²SCAN": 0.14, "HSE06": 0.09, "DD-PBE0": 0.04, "HISS": -0.02, "HSE06, relaxed": 0.09}, "barrier_eV": {"r²SCAN": 1.06, "HSE06": 1.0, "DD-PBE0": 0.98, "HISS": 0.9, "HSE06, relaxed": 1.01}, "barrier's_range_across_methods": {"eV": 0.16, "percent_of_their_mean": 16}, "zero-point_change_eV": 0.01, "rates": {"100 °C": {"prefactor_THz": 5.6, "log10_of_the_rate_per_second": {"r²SCAN": -1.6, "HSE06": -0.8, "DD-PBE0": -0.4, "HISS": 0.6, "HSE06, relaxed": -0.8}, "range_in_decades": 2.1}, "250 °C": {"prefactor_THz": 6.9, "log10_of_the_rate_per_second": {"r²SCAN": 2.6, "HSE06": 3.2, "DD-PBE0": 3.4, "HISS": 4.1, "HSE06, relaxed": 3.2}, "range_in_decades": 1.5}, "400 °C": {"prefactor_THz": 7.6, "log10_of_the_rate_per_second": {"r²SCAN": 4.9, "HSE06": 5.4, "DD-PBE0": 5.6, "HISS": 6.1, "HSE06, relaxed": 5.4}, "range_in_decades": 1.2}}}], "barriers_of_the_other_hops_that_were_found,_in_r²SCAN_at_the_lower_cutoff_eV": [1.54], "notes": ["While its hops were searched, it settled 0.29 eV under the first search's lowest form, in r²SCAN, and they start from there.", "r²SCAN's search also met a minimum 0.85 eV under the start, with the defect 1.8 Å away and 22 of the atoms moved by over 0.5 Å. That may be a gain of the film's own."]}], "note_on_the_runs": "A run of rough relaxations has up to four, with the time of all and the steps of the longest.", "run_times": ["rough r²SCAN relaxations of a search, in our DFT code, 10 runs (180 atoms): 574 to 2,334 s each on 4 vCPUs (AMD EPYC, Intel Xeon).", "rough r²SCAN bands, with their saddles and descents, in our DFT code, 23 runs (180 atoms): 346 to 5,001 s each on 4 vCPUs (AMD EPYC, Intel Xeon).", "r²SCAN saddle search and single point, in our DFT code (180 atoms): 307 s on 8 vCPUs (AMD EPYC).", "single points in HSE06, DD-PBE0, HISS, with the search for lower states, in our DFT code, 2 runs (180 atoms): 40 to 43 s each on one H100.", "HSE06 saddle search and single point, in our DFT code (180 atoms): 30 s on one H100.", "r²SCAN relaxation and single point, in our DFT code (180 atoms): 216 s on 8 vCPUs (AMD EPYC).", "HSE06 relaxation and single point, in our DFT code (180 atoms): 21 s on one H100.", "the whole cell's rough r²SCAN force constants, by finite differences, in our DFT code, 2 runs (180 atoms): 225 s each on one H100."]}